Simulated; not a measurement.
{"property": "binding of a point defect to a dislocation", "host": "Au", "host_structure": "fcc", "dislocation": "1/2⟨110⟩ edge dislocation", "burgers_vector": "1/2⟨110⟩, 2.89 Å long", "line": "⟨112⟩", "glide_plane": "{111}", "defect": "Hf in place of Au", "series": ["Substitutes for Au, and its vacancy, at the 1/2⟨110⟩ edge dislocation in Au, by defect", "Hf in place of Au at the dislocations of Au, by dislocation", "Substitutional Hf at the 1/2⟨110⟩ edge dislocation in fcc elements, by host"], "definition": "The defect's energy in the perfect crystal less that at its best place found at the core, each over the same cell without it, so that a positive value means attraction. The defect is defined by the atoms added and removed, and may take any shape.", "cell": "A periodic cell of 744 atoms, 10.0 Å long along the line, has two straight dislocations of opposite sign. Each lies 26 Å from the nearest other, and the cell was strained to cancel its mean normal stresses across the line, which leaves shear stresses of up to 0.5 GPa. Like dislocations repeat every 45 Å on a glide plane, which makes a split or spread core narrower than a lone one. One dislocation takes the defect.", "method": "Plane-wave PAW DFT in our DFT code, at 0 K, with no vibrations or spin–orbit coupling. Every run has a cutoff of 330 eV (the middle of its fade, and below the program's default for many elements), with our DFT code's larger frozen core for Au, and Gaussian smearing of 0.25 eV. PBEsol relaxed the structures, at its own lattice. The values in r²SCAN and RPBE are single points on those, scaled to each one's own volume. Each supercell's energy follows our DFT code's search for lower electronic states, magnetic ones included. The reference is a perfect supercell of 288 atoms with the same length along the line. Forces are under 0.02 eV/Å, with the atoms over 12 Å across the line from the defect held, on a 1×1×2 k-mesh that is shifted by a quarter step. Half-shifted meshes of 2×2×6 and 3×3×6 in the two cells, run from the same moments with no new search, change PBEsol's binding by +0.05 eV, which is added to each method's value. They also decide between places within 0.08 eV.", "search": "At the core the learned potential PET-MAD made 38 relaxations, from unlike sites and from random leaps. DFT relaxed 6 structures: the lowest of those and some sites picked for their strain or bonding. The perfect crystal was searched likewise, with 1 in DFT.", "known_errors": "This kind of calculation narrowly missed its check against measurements. r²SCAN gave 9 of 13 bindings within a factor of 1.5 (median error 18%), while H in Al, N in Fe, O in Ta and Ag in Al were 36 to 70% too weak. Differences between like cases had 13 of 16 signs right, but a median error of 53%, where 50% was allowed. That covers only the hosts Al, Fe, Ni, Cu, Ag, Ta and W. In a test with embedded-atom potentials, this cell bound a vacancy 16% more strongly in Al and 26% more strongly in Cu than a cell over twice as wide. In 5 DFT repeats, a line at least half as long again changed the binding by 0.015 eV (3%) on average. In 11 random cases, a search twice as wide and from another seed changed none by over 0.03 eV (3%). On nine bindings in Al, Cu, Mo and W, eight of them in smaller cells, r²SCAN in VASP differed by 0.012 eV (2%) on average, and by at most 0.035 eV (9%). On 27 in Al, Nb and Ta it differed by 0.029 eV (4%) on average, and most for Fe, whose moments differed too: by 0.12 eV (14%) in Ta, and by 0.23 eV in Nb, where our DFT code found no binding. In 58 tests of r²SCAN, PBEsol and RPBE on small cells, these settings gave forces within 0.5% of those at 600 eV with the default cores.", "doubts": ["Some of these results are doubtful; see the notes after them."], "binding_energy_eV": {"PBEsol": 0.04, "r²SCAN": 0.06, "RPBE": 0.06}, "agreement": "All find attraction. They span 0.02 eV, or 37% of their mean size.", "by_place": {"about": "PBEsol's binding at each unlike place that it relaxed, on the relaxations' mesh, plus the finer meshes' change of the best place's binding. So the other rows can be 0.1 eV off.", "columns": ["x from the core's middle (Å)", "y", "the clean site's volume (% over the crystal's)", "nearest atoms", "binding (eV)"], "rows": [[0.0, 1.5, 4.0, "12 Au at 2.81–3.01 Å", 0.04], [-1.6, 1.5, 4.3, "12 Au at 2.81–3.02 Å", 0.03], [-4.7, 1.5, 5.3, "13 Au at 2.80–3.37 Å", 0.01], [15.3, -0.4, 0.0, "12 Au at 2.85–2.89 Å", 0.0, "between the dislocations"], [-4.2, -0.8, -1.4, "12 Au at 2.77–3.27 Å", -0.14], [-5.5, -0.8, -1.3, "11 Au at 2.76–2.92 Å", -0.14]]}, "structures_in_PBEsol": {"about": "Of the main states. Atoms are given in Å from the guest, with z along the line, and at the core y normal to {111}. The crystal's nearest neighbours are 2.89 Å apart. A Löwdin charge depends on its basis, and suits only a comparison of the two places.", "clean_core": {"atoms_unlike_the_crystal's_by_common_neighbour_analysis_in_5.00_ang_of_line": {"hcp": 10, "other": 9}}, "at_the_core": {"ang_from_the_core's_middle": 1.5, "side": "away from the extra half-plane (stretched)", "clean_site's_Voronoi_volume_percent_over_the_crystal's": 4.0, "nearest_atoms": "12 Au at 2.81–3.01 Å", "ang_off_its_site": 0.03, "host_atoms_that_moved_over_0.3_bonds": 0, "Lowdin_charge_e": -0.13, "moment_added_to_the_cell_muB": 0.0, "atoms": ["Hf 0.00 0.00 0.00", "Au 0.00 -2.34 -1.55", "Au 1.51 2.28 0.72", "Au -1.51 2.29 0.72", "Au 0.00 2.28 -1.76", "Au -1.37 -2.34 0.98", "Au 1.38 -2.34 0.97", "Au 1.52 0.02 -2.49", "Au -1.52 0.02 -2.49", "Au -1.52 0.03 2.50", "Au 1.52 0.03 2.50", "Au 3.01 0.02 -0.02", "Au -3.01 0.03 -0.03", "Au -2.76 -2.37 -1.48", "Au 2.77 -2.38 -1.48", "Au 0.00 2.30 3.24", "Au 0.01 -2.35 3.47", "Au 3.09 2.28 -1.81", "Au -3.09 2.29 -1.82"]}, "in_the_perfect_crystal": {"nearest_atoms": "12 Au at 2.87–2.88 Å", "ang_off_its_site": 0.0, "host_atoms_that_moved_over_0.3_bonds": 0, "Lowdin_charge_e": -0.18, "moment_added_to_the_cell_muB": 0.0, "atoms": ["Hf 0.00 0.00 0.00", "Au 0.00 -2.35 1.65", "Au 0.00 2.35 -1.65", "Au -1.43 0.00 2.49", "Au 1.43 0.00 -2.49", "Au 2.87 0.00 0.00", "Au -1.44 2.34 0.83", "Au -2.87 0.00 0.00", "Au 1.44 -2.34 -0.83", "Au -1.44 0.00 -2.49", "Au 1.44 0.00 2.49", "Au -1.44 -2.35 -0.83", "Au 1.44 2.35 0.83", "Au 2.90 -2.37 1.67", "Au -2.90 -2.37 1.67", "Au 2.90 2.37 -1.67", "Au -2.90 2.37 -1.67", "Au 0.00 -2.37 -3.35", "Au 0.00 2.37 3.35"]}}, "notes_on_the_results": {"doubts": ["The other methods borrow the main one's correction for the k-mesh. For this guest their difference from it changes between perfect supercells, so their bindings may be a tenth or more off."]}, "run_times": ["PBEsol relaxation of the host alone in the dipole's cell, with a search for lower electronic states, in our DFT code (744 atoms): 308 s on one H100.", "a search of a defect's sites and shapes, with the learned potential PET-MAD, 2 runs (288 to 744 atoms): 104 to 253 s each on 16 vCPUs (AMD EPYC).", "PBEsol relaxation of the defect in the dipole's cell, with a search for lower electronic states, in our DFT code, 6 runs (744 atoms): 247 to 257 s each on one H100.", "PBEsol single point of the host alone in the dipole's cell, on a finer mesh, in our DFT code (744 atoms): 249 s on one H100.", "PBEsol single point of the defect in the dipole's cell, on a finer mesh, in our DFT code, 3 runs (744 atoms): 164 to 282 s each on one H100.", "r²SCAN single point of the defect in the dipole's cell, with a search for lower electronic states, in our DFT code (744 atoms): 376 s on one H100.", "r²SCAN single point of the host alone in the dipole's cell, with a search for lower electronic states, in our DFT code (744 atoms): 338 s on one H100.", "RPBE single point of the defect in the dipole's cell, with a search for lower electronic states, in our DFT code (744 atoms): 232 s on one H100.", "RPBE single point of the host alone in the dipole's cell, with a search for lower electronic states, in our DFT code (744 atoms): 200 s on one H100.", "PBEsol relaxation of the host alone in the perfect supercell, with a search for lower electronic states, in our DFT code (288 atoms): 30 s on one H100.", "PBEsol relaxation of the defect in the perfect supercell, with a search for lower electronic states, in our DFT code (288 atoms): 35 s on one H100.", "PBEsol single point of the host alone in the perfect supercell, on a finer mesh, in our DFT code (288 atoms): 30 s on one H100.", "PBEsol single point of the defect in the perfect supercell, on a finer mesh, in our DFT code (288 atoms): 34 s on one H100.", "r²SCAN single point of the defect in the perfect supercell, with a search for lower electronic states, in our DFT code (288 atoms): 46 s on one H100.", "r²SCAN single point of the host alone in the perfect supercell, with a search for lower electronic states, in our DFT code (288 atoms): 42 s on one H100.", "RPBE single point of the defect in the perfect supercell, with a search for lower electronic states, in our DFT code (288 atoms): 37 s on one H100.", "RPBE single point of the host alone in the perfect supercell, with a search for lower electronic states, in our DFT code (288 atoms): 31 s on one H100."]}